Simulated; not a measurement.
{"formula": "ZrZnAl", "space_group": "Imma", "property": "Bader charges", "method": {"name": "r²SCAN, with Bader's analysis of the density", "program": "our DFT code", "known_error": "In our tests on over 100 crystals, our DFT code's and VASP's mean charges of an element differed by 0.01 e in the median, and by about 0.3 e at most, in perchlorates, where our DFT code's match a calculation with all the electrons."}, "notes": ["Sites are numbered by element in the order of the structure's list, and are given only where an element's atoms differ by 0.05 e or more.", "A range is over the atoms of one site, which the magnetic order or its distortion makes unlike.", "A Bader charge is not an oxidation state: in a salt it's usually smaller, and in an alloy it also counts how the atoms share the space.", "Our own script averages the atoms' charges, and gives any maximum of the density on a bond between two like atoms of a non-metal or metalloid to those atoms.", "Electrons between the atoms, as in an electride, count as an atom's unless the density has a maximum there."], "caution": "The crystal's structure or ground state is in some doubt; see the notes after the results.", "values": {"mean_charges_e": {"Zr": 1.06, "Zn": -1.06, "Al": 0.0}, "charges_of_unlike_sites_e": {"Al": {"from": -0.03, "to": 0.04}}, "mean_basin_volumes_Å3": {"Zr": 17.0, "Zn": 18.6, "Al": 15.4}}, "structure": {"cell": {"a": 5.199, "b": 5.308, "c": 7.405}, "sites": [["Zr", "4e", 0, 0.25, 0.6277], ["Zn", "4c", 0.25, 0.25, 0.25], ["Al", "4a", 0, 0, 0]], "relaxed_in": "r²SCAN", "starting_structure": "a guess, made by putting other elements into another crystal's structure, and relaxing or resizing it with learned potentials"}, "ground_state": {"method": "r²SCAN", "program": "our DFT code", "energy_above_hull_meV_per_atom": 0, "magnetic_order": "antiferromagnetic", "kind_of_order_is_decided_in_this_method": false}, "notes_on_the_results": {"notes": ["The remaining notes are on the crystal's structure and ground state.", "The magnetic order is undecided, since the lowest states are too close to rank with confidence. DFT often gives a metal weak moments that the real one lacks, so this one's may not be real.", "In its magnetic order, a distortion strains the crystal by up to 0.3% and shifts atoms by up to 0.01 Å, which is averaged out in the structure that is given."]}, "run_times": {"this_property": ["Our DFT code, r²SCAN single point with Bader charges (12 atoms, 500 k-points, spin-polarised): 43 s on 16 vCPUs (AMD EPYC)."]}}